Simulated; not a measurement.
{"material": "amorphous Si₉₃Ti₇ oxynitride with 23% N", "family": "silicate, aluminate and oxynitride glasses", "design": {"Al": 0, "Mg": 0, "Sr": 0, "La": 0, "Y": 0, "Sc": 0, "Ta": 0, "Ti": 7, "nitrogen": 23}, "nominal_atomic_percent": {"Si": 33.29, "Ti": 2.51, "O": 49.44, "N": 14.77}, "method": "One small cell of this glass, which a learned potential quenched from the melt. r²SCAN in the DFT code relaxed the atoms without spin, in a cell whose volume the potential had set, and HSE06 was run on the result. A gap lies between a cell's highest filled and lowest empty levels at Γ, so tail and defect states count. The formation energy is from the elements' crystals and O₂ and N₂ molecules, with no correction. The quench is many orders of magnitude faster than any real melt's, and the glass has no hydrogen or pores, so a deposited film may be denser or lighter. This composition may crystallise, unmix or lose nitrogen when it is really melted.", "check_against_measurements": "None of these values has been checked against measurements.", "atoms_in_the_cell": {"N": 12, "O": 40, "Si": 27, "Ti": 2}, "shows_crystalline_order": false, "formation_energy_ev_per_atom": -2.449, "r2scan_gap_ev": 3.4, "hse06_gap_ev": 4.624, "relaxation": {"converged": true, "steps": 5, "energy_change_ev": -0.079, "largest_force_left_ev_per_angstrom": 0.049}, "structure_from_the_learned_potential": {"cubic_cell_side_angstrom": 10.334, "positions_angstrom": {"N": [[7.365, 9.665, 2.597], [3.909, 5.45, 9.271], [5.416, 4.726, 1.103], [8.935, 0.634, 0.575], [2.861, 5.901, 1.441], [4.097, 3.029, 2.785], [4.166, 1.657, 5.285], [4.031, 8.168, 8.657], [6.996, 4.635, 3.296], [6.121, 3.491, 9.187], [2.453, 6.922, 4.252], [4.906, 5.491, 4.164]], "O": [[8.732, 8.191, 0.72], [7.582, 5.831, 10.198], [6.417, 1.93, 6.76], [7.911, 1.51, 8.726], [2.115, 8.509, 1.991], [0.223, 1.457, 8.782], [6.413, 2.251, 4.075], [3.111, 8.759, 6.207], [4.862, 0.427, 2.834], [1.781, 2.283, 6.677], [8.779, 3.586, 5.085], [0.576, 8.036, 5.979], [3.797, 6.233, 6.606], [6.066, 10.019, 5.132], [4.828, 0.042, 7.442], [10.041, 5.214, 7.094], [1.79, 9.652, 4.213], [9.402, 7.011, 8.79], [8.65, 2.342, 2.795], [3.964, 3.175, 7.516], [5.457, 9.773, 0.36], [8.456, 9.156, 5.192], [10.21, 9.693, 2.468], [0.617, 6.135, 2.162], [1.706, 6.664, 8.132], [0.19, 0.365, 6.393], [5.026, 7.325, 0.665], [7.565, 5.742, 5.76], [6.559, 1.58, 1.289], [1.533, 3.552, 1.58], [6.828, 8.071, 9.187], [6.698, 7.528, 4.129], [2.278, 0.032, 8.084], [0.639, 5.141, 9.903], [2.838, 4.207, 5.29], [8.032, 3.837, 7.556], [2.119, 1.009, 2.146], [9.171, 9.576, 8.39], [3.388, 2.452, 0.166], [8.115, 3.468, 0.573]], "Si": [[8.669, 4.648, 6.343], [3.47, 5.717, 5.083], [6.598, 5.927, 4.415], [0.281, 5.955, 8.478], [8.138, 2.007, 1.274], [1.15, 1.063, 7.498], [7.754, 3.206, 3.855], [9.178, 0.663, 9.199], [6.032, 0.104, 1.743], [6.851, 4.404, 0.121], [5.425, 0.803, 6.151], [5.259, 4.405, 2.807], [1.488, 9.896, 2.639], [2.785, 2.475, 1.689], [8.836, 9.567, 1.61], [2.044, 6.957, 2.543], [3.197, 2.841, 6.12], [3.525, 9.432, 7.613], [1.957, 8.336, 5.157], [5.337, 8.39, 9.817], [7.123, 9.105, 4.256], [4.287, 5.903, 0.541], [8.146, 7.301, 9.811], [1.336, 5.095, 1.074], [7.065, 2.664, 8.034], [3.354, 6.605, 8.143], [4.846, 1.814, 3.716]], "Ti": [[4.252, 3.544, 9.243], [9.616, 9.178, 6.584]]}}, "structure_relaxed_by_dft": {"cubic_cell_side_angstrom": 10.334, "positions_angstrom": {"N": [[7.374, 9.679, 2.602], [3.895, 5.457, 9.276], [5.409, 4.727, 1.119], [8.935, 0.634, 0.578], [2.86, 5.882, 1.455], [4.11, 3.006, 2.787], [4.179, 1.658, 5.29], [4.028, 8.176, 8.648], [6.977, 4.611, 3.318], [6.132, 3.495, 9.2], [2.428, 6.921, 4.25], [4.898, 5.496, 4.173]], "O": [[8.726, 8.2, 0.725], [7.562, 5.842, 10.232], [6.419, 1.944, 6.769], [7.921, 1.514, 8.734], [2.09, 8.487, 1.978], [0.229, 1.47, 8.763], [6.43, 2.224, 4.068], [3.176, 8.766, 6.17], [4.866, 0.4, 2.838], [1.777, 2.275, 6.647], [8.774, 3.576, 5.094], [0.623, 8.102, 6.021], [3.77, 6.216, 6.607], [6.083, 10.025, 5.163], [4.815, 0.074, 7.464], [10.048, 5.225, 7.08], [1.811, 9.664, 4.203], [9.387, 6.978, 8.817], [8.657, 2.326, 2.798], [3.945, 3.201, 7.502], [5.474, 9.763, 0.359], [8.459, 9.13, 5.183], [10.216, 9.679, 2.473], [0.609, 6.116, 2.154], [1.695, 6.665, 8.148], [0.132, 0.411, 6.359], [5.016, 7.322, 0.663], [7.579, 5.752, 5.755], [6.556, 1.585, 1.303], [1.523, 3.536, 1.592], [6.825, 8.062, 9.189], [6.662, 7.537, 4.128], [2.242, 0.001, 8.023], [0.648, 5.12, 9.901], [2.835, 4.198, 5.257], [8.052, 3.851, 7.566], [2.131, 0.989, 2.111], [9.207, 9.593, 8.378], [3.41, 2.494, 0.163], [8.113, 3.476, 0.601]], "Si": [[8.673, 4.649, 6.339], [3.449, 5.719, 5.077], [6.599, 5.927, 4.418], [0.273, 5.94, 8.488], [8.131, 2.007, 1.286], [1.133, 1.063, 7.474], [7.765, 3.192, 3.855], [9.193, 0.666, 9.2], [6.034, 0.106, 1.737], [6.849, 4.41, 0.147], [5.432, 0.816, 6.166], [5.243, 4.399, 2.821], [1.497, 9.884, 2.63], [2.791, 2.475, 1.669], [8.844, 9.57, 1.614], [2.027, 6.94, 2.537], [3.19, 2.846, 6.1], [3.529, 9.438, 7.595], [1.984, 8.355, 5.155], [5.338, 8.381, 9.82], [7.124, 9.106, 4.261], [4.283, 5.895, 0.549], [8.137, 7.301, 9.829], [1.33, 5.074, 1.076], [7.08, 2.676, 8.046], [3.341, 6.607, 8.145], [4.866, 1.794, 3.719]], "Ti": [[4.259, 3.563, 9.22], [9.618, 9.207, 6.568]]}}, "run_times": ["a learned potential's quench at 7 K/ps in LAMMPS, 4 melts to a run, 4 runs (397 to 402 atoms): 5,057 to 5,286 s each on 4 vCPUs (AMD EPYC).", "a learned potential's quench of 6 small cells in LAMMPS (81 atoms): 276 s on 4 vCPUs (AMD EPYC).", "r²SCAN relaxation, 6 runs (81 atoms): 23 to 66 s each on 16 vCPUs (AMD EPYC).", "r²SCAN single point, 6 runs (81 atoms): 5 to 11 s each on 16 vCPUs (AMD EPYC, Intel Xeon).", "HSE06 single point, 6 runs (81 atoms): 18 to 40 s each on 16 vCPUs (AMD EPYC)."]}